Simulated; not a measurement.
{"reaction": "Mo(CH2CHCHCH2)2 + HCl → MoH(CH2CHCHCH2)2Cl", "what": "Oxidative addition in the gas: the metal inserts into the Cl–H bond of HCl.", "abbreviations": {"CH2CHCHCH2": "butadiene"}, "about": "One reaction of two uncharged molecules in the gas. The first is a precursor for atomic layer or chemical vapour deposition, a fragment of one or the product of its earlier exchanges, and the other a co-reactant, etchant, by-product or radical that it may meet. Such reactions run where doses overlap, and are only analogues of those on a surface. The reaction was listed by rule, so the same pair may react faster in another way, and its molecules may never have been made. Each is taken as a monomer, though some, such as BH3 and many of Al's, dimerise. Formulas show which atoms are joined, and no multiple bonds.", "method": {"program": "PySCF 2.15.1, in Gaussian basis sets with density fitting. Elements beyond Kr have scalar-relativistic core potentials, and lighter ones no relativity.", "search": "The learned potential OrbMol-v2 searched each molecule's shapes, conformers and spins. It sought the path from random guesses with the bonds half made, and by drawing the free molecules together, and followed each saddle down on both sides. Isomers of one complex are taken to interconvert freely.", "structures": "The lowest few forms of each molecule and the lowest path's saddles were relaxed in ωB97X-D3(BJ), in def2-TZVP with def2-SVP on C and H. So were that path's intermediates, and the reactants' complex and the deepest one where the potential binds them by over 34 kJ/mol, in one whole spin. That functional also gave the harmonic vibrations (by finite differences), the dipoles, the Mayer bond orders and the Hirshfeld charges, whose free atoms are spherical, spin-restricted Hartree–Fock ones.", "energies": "Single points on those structures in def2-TZVPD, with no counterpoise correction. ωB97M-V is the main method, and each molecule has the spin that is lowest in it. Open shells are unrestricted, and so is a singlet saddle, pair's complex or molecule with a partly filled d shell, where ωB97X-D3(BJ) finds that lower. Those states were tested for stability only in that functional, from which the others start. The d⁰ molecules of Cr, Ru and Os were tested too, unless a doubt says otherwise, but are taken as open shells only where all four functionals prefer that by 8 kJ/mol or more, since exact exchange favours it. Other singlet molecules are restricted and untested. r²SCAN has no exact exchange, and usually puts barriers too low. Spin–orbit coupling is left out, but for the levels of free O, OH and halogen atoms, which are from separate first-order PBE0 runs in our DFT code.", "thermal_terms": "Ideal gases at 1 bar, of rigid rotors with unscaled harmonic vibrations, each in one conformer. The entropy of modes under about 100 cm⁻¹ is damped by Grimme's formula. All the methods share these terms.", "rates": "Transition-state theory from the free reactants over each saddle, with Eckart's tunnelling. That is in series with their meeting, as hard spheres 5 Å across, and with the products' parting, by detailed balance with such a meeting (or for a single product, with its falling apart at kT/h). They're forward rates, in the limit of high pressure, with any complex in a steady state. An error of 10 kJ/mol changes one eightfold at 300 °C. The shared entropies' error can be tenfold too, and isn't in the spread."}, "known_errors": ["Against measurements on small molecules, ωB97M-V missed three of our five marks. Its reaction enthalpies are off by 7 kJ/mol on average (8%) in 27 cases with no transition metal, which passed, and by 20 (24%) in 14 with one, which missed. Its 16 rates of abstraction are off threefold on average, which passed. Its 12 other rates are off twentyfold, and their changes between like cases by 106%, which missed. The worst are its only two of transition metals: Ti(NMe2)4 with NH3 is ten million times too slow, for no known reason, and Fe(CO)4 with H2, which changes spin, 20,000 times too fast. Its 20 activation energies are off by 7 kJ/mol (42%), which missed. In that order CCSD(T), which lacks that Ti case, is off by 6%, 16%, elevenfold, eightfold and 21%. Four more cases have no calculated rate. Nearly all the rates are of silanes and germanes, and none is of Mo, W, Ru, Rh or Ir, nor of an exchange between centres, a silylation, an addition to an oxo or a transfer of O.", "In 47 random cases with a rate, most of them small, a separate search from other random starts gave one over ten times higher in 1 (2%), by 300,000 times, and over ten times lower in 2.", "DFT refines only the potential's lowest saddle for a stage, unless that fails. "], "molecules": {"Mo(CH2CHCHCH2)2": {"spin": "triplet", "other_spins_over_it_kJ_mol": {"singlet": {"ωB97M-V": 16.9, "PW6B95-D3(BJ)": 13.1, "PBE0-D3(BJ)": 21.9, "r²SCAN-D4": 23.2}}, "charges_e": ["Mo +0.45"], "dipole_D": 1.31, "symmetry_number": 2}, "HCl": {"spin": "singlet", "reacting_bonds": ["Cl–H 1.28 Å, order 0.99"], "charges_e": ["Cl -0.13"], "dipole_D": 1.26, "symmetry_number": 1}, "MoH(CH2CHCHCH2)2Cl": {"spin": "singlet", "reacting_bonds": ["Mo–Cl 2.38 Å, order 0.94", "Mo–H 1.66 Å, order 0.87"], "charges_e": ["Mo +0.53"], "dipole_D": 3.91, "symmetry_number": 1}}, "the_parted_bond_in_the_product": "Cl–H 3.05 Å, order 0.00", "reaction_enthalpy_at_298_K_kJ_mol": {"ωB97M-V": -164.3, "PW6B95-D3(BJ)": -171.4, "PBE0-D3(BJ)": -162.0, "r²SCAN-D4": -174.6, "range": "12.6 kJ/mol, 7% of their mean size", "signs": "agree"}, "of_which_zero_point_kJ_mol": 19.3, "reaction_entropy_at_298_K_J_mol_K": -166.7, "ωB97M-V_reaction_free_energy_at_1_bar_kJ_mol": {"100 °C": -102.0, "200 °C": -85.1, "300 °C": -68.1, "400 °C": -51.1}, "paths": [{"whole_spin": "singlet", "tries": 100, "path": "The lowest found. A lower one may exist.", "stages": [{"no_barrier": "On the potential the free reactants can fall together into the product with no barrier. ωB97X-D3(BJ) single points at 18 places on that approach, from +70 to -124 kJ/mol over those molecules in their lowest spins, show none over 4 kJ/mol, though one between two of them wouldn't show, and that functional and basis tend to bind more than ωB97M-V does."}]}, {"whole_spin": "triplet", "tries": 208, "path": "The lowest found, which DFT didn't confirm whole, so it has no rate. A lower one may exist.", "stages": [{"no_saddle_in_DFT": "The potential has one between the reactants' complex and the product. DFT converged no saddle from it.", "electronic_energy_of_the_potentials_saddle_over_the_free_reactants_kJ_mol": {"ωB97M-V": 5.2, "PW6B95-D3(BJ)": 0.3, "PBE0-D3(BJ)": 1.1, "r²SCAN-D4": -3.9, "range": "9.1 kJ/mol, of values near zero", "signs": "differ"}}], "lowest_complexes_found": [{"what": "the reactants' complex", "enthalpy_over_the_free_reactants_at_298_K_kJ_mol": {"ωB97M-V": -11.3, "PW6B95-D3(BJ)": -6.1, "PBE0-D3(BJ)": -11.5, "r²SCAN-D4": -11.1, "range": "5.4 kJ/mol, 54% of their mean size", "signs": "agree"}, "entropy_at_298_K_J_mol_K": -109.8, "parting": ["Cl–H 1.30 Å, order 0.92"], "forming": ["Mo–Cl 4.03 Å, order 0.04", "Mo–H 2.81 Å, order 0.03"], "charge_on_the_first_reactants_atoms_e": 0.03, "spin_on_them": 1.98}]}], "rates": {"whole_spin": "singlet", "no_saddle": "The methods enter only by the reaction's free energy, so their agreement says nothing of the rate's error.", "°C": [100, 200, 300, 400], "log10_rate_constant_cm3_per_molecule_and_s": {"hard spheres": [-9.4, -9.3, -9.3, -9.3]}, "ωB97M-V_log10_chance_per_collision": [0.0, 0.0, 0.0, 0.0], "ωB97M-V_limited_at_300_°C_by": "the reactants' meeting, so this is only a ceiling, and the need to line up can make the real rate far lower"}, "doubts": ["A single product has to lose its energy in collisions, so at a reactor's low pressure the rate can be far lower, or the product may fall apart in another way.", "Some of these results are doubtful; see the notes after them."], "notes_on_the_results": {"doubts": ["In ωB97X-D3(BJ) MoH(CH2CHCHCH2)2Cl has a triplet form at least 18 kJ/mol lower, in which a new C–H bond has formed, so it may not last.", "The rate is the singlet path's, which the reactants in their lowest spins can reach only by a change of spin. That crossing wasn't calculated, and can make it far slower."]}, "run_times": ["search over shapes, conformers and spins, with the learned potential OrbMol-v2, 3 runs (2 to 23 atoms): 10 to 390 s each on 4 vCPUs (AMD EPYC, Intel Xeon).", "ωB97X-D3(BJ) relaxations and vibrations, and single points in four functionals, in PySCF, 2 runs (21 to 23 atoms): 2,442 to 3,302 s each on 16 vCPUs (AMD EPYC).", "ωB97X-D3(BJ) relaxations and vibrations, and single points in four functionals, in PySCF (2 atoms): 8 s on 4 vCPUs (AMD EPYC).", "search for a reaction's path, with the learned potential OrbMol-v2, 3 runs (23 atoms): 572 to 1,329 s each on 16 vCPUs (AMD EPYC, Intel Xeon).", "ωB97X-D3(BJ) single points along a path, in PySCF (23 atoms): 2,341 s on 8 vCPUs (AMD EPYC).", "ωB97X-D3(BJ) saddle search and vibrations, and single points in four functionals, in PySCF (23 atoms): 13,436 s on 8 vCPUs (AMD EPYC).", "ωB97X-D3(BJ) relaxation of a complex, its vibrations, and single points in four functionals, in PySCF (23 atoms): 4,493 s on 8 vCPUs (AMD EPYC)."]}